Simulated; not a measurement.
{"formula": "FrCuF4", "space_group": "P4/mbm", "property": "orbital make-up of the electronic states", "method": {"name": "r²SCAN, with Löwdin's projections of the states", "program": "our DFT code", "known_error": "In our tests on 61 crystals, our DFT code and VASP agreed within 0.05 eV on a centre and 1 point on a share nine times in ten, but another choice of orbitals often changes a share by 10 to 60% of itself, and typically moves a centre by 0.1 eV, or by 0.3 for an early metal's d and 0.7 for a metal's p."}, "notes": ["Our DFT code projects the states on free atoms' orbitals, made orthogonal by Löwdin's method, and our own script averages over energy, so counts and shares are approximate.", "A shell's centre is the mean energy of the middle 80% of its filled states, over all its element's atoms, and its marks are the means around their 10% and 90% points. Its count includes its share of the bonds, so a formally empty shell has one too.", "What a shell has below the lowest energy that is counted, as in the 2s bands of N, O and F, is left out, so its count can be short.", "Energies are from the valence-band top, and states are counted down to −12 eV. A shell may have gaps between its marks, so its centre is a mean and needn't be a level. Weight in a distant band can pull a mark far out, and the centre too.", "The shares of the highest filled and the lowest empty state are means over any states that are degenerate with them. Those within 0.3 eV can differ, since a flatter band nearby can outweigh that state.", "The rest of the states lies in shells that aren't named, such as most elements' outer s, or in no orbital, as between the atoms. Most metals' empty p shells aren't projected on, so their neighbours' counts and shares take in part of that weight.", "The values leave out spin–orbit coupling.", "The remaining notes are on the crystal's structure and ground state.", "Nearly all the compounds of Fr from which the hull is built are copies of like elements' compounds, so a missing competing phase is likelier than usual.", "In our tests on oxides and fluorides of Cu or Ag that is beyond divalent, the gap in r²SCAN was typically 45 to 65% narrower than HSE06's, which may itself be too wide."], "values": {"filled_shells": {"Cu 3d": {"electrons_per_atom": 8.8, "centre_eV": -2.21, "lower_mark_eV": -4.9, "upper_mark_eV": -0.3}, "F 2p": {"electrons_per_atom": 5.6, "centre_eV": -2.25, "lower_mark_eV": -4.7, "upper_mark_eV": -0.6}}, "shares_within_0.3_eV_of_the_valence_band_top_percent": {"Cu 3d": 63, "F 2p": 32, "the rest": 5}, "shares_within_0.3_eV_of_the_conduction_band_bottom_percent": {"F 2p": 49, "Cu 3d": 48, "the rest": 3}, "shares_of_the_highest_filled_state_percent": {"Cu 3d": 61, "F 2p": 33, "the rest": 6}, "shares_of_the_lowest_empty_state_percent": {"Cu 3d": 49, "F 2p": 47, "the rest": 4}}, "structure": {"cell": {"a": 5.857, "c": 6.073}, "sites": [["Fr", "2a", 0, 0, 0], ["Cu", "2c", 0, 0.5, 0.5], ["F", "4f", 0, 0.5, 0.2103], ["F", "4h", 0.2141, 0.7141, 0.5]], "relaxed_in": "r²SCAN", "starting_structure": "a guess, made by putting other elements into another crystal's structure, with its cell estimated from like compounds, by learned potentials and a fit to DFT's volumes"}, "ground_state": {"method": "r²SCAN", "program": "our DFT code", "energy_above_hull_meV_per_atom": 0, "magnetic_order": "none"}, "notes_on_the_results": {"notes": ["The remaining notes are on the crystal's structure and ground state.", "The crystal's relaxation began in space group P2_1/c with 12 atoms in the primitive cell, and ended within 0.03 Å of the higher symmetry of space group P4/mbm."]}, "run_times": {"this_property": ["Our DFT code, r²SCAN single point with density of states (12 atoms, 100 k-points, 900-point k-mesh for the density of states): 41 s on 16 vCPUs (Intel Xeon)."]}}